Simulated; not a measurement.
{"formula": "ZrCo6Si4", "space_group": "P-6m2", "property": "altermagnetism and spin splitting", "method": {"name": "r²SCAN", "program": "dft", "known_error": "Its classing of a given order agreed with a second analysis for all 137 antiferromagnets in our tests, so it is as sure as the calculated order and structure."}, "notes": ["The remaining notes are on the crystal's structure and ground state.", "r²SCAN can give a metal moments that are too large, or that the real one lacks, and can choose the wrong order."], "values": {"is_altermagnet": false, "largest_spin_moment_within_a_sphere_μB": 0.78}, "structure": {"cell": {"a": 6.477, "c": 3.554}, "sites": [["Zr", "1a", 0, 0, 0], ["Co", "3j", 0.534, 0.466, 0], ["Co", "3k", 0.2034, 0.7966, 0.5], ["Si", "1c", "1/3", "2/3", 0], ["Si", "3k", 0.8022, 0.1978, 0.5]], "relaxed_in": "r²SCAN", "starting_structure": "a guess, made by putting other elements into another crystal's structure, and relaxing or resizing it with learned potentials"}, "ground_state": {"method": "r²SCAN", "program": "dft", "energy_above_hull_meV_per_atom": 0, "magnetic_order": "antiferromagnetic"}, "notes_on_the_results": {"notes": ["In the calculated order, spins are parallel out to 2.53 Å, and opposed in all of the Co2–Co2 pairs at 3.55 Å and in none at 3.95 Å. An element's sites are numbered as they come in the structure. The real crystal's pattern can be another.", "It isn't an altermagnet, since a translation takes one spin's atoms to the other's, which makes the two spins' bands the same at every k-point. None of the orders that were searched is one."]}}